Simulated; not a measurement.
{"material": "Pm-3m SrHg(110) on Pmmn CrSBr(001)", "family": "metals on semiconductors and insulators", "design": {"substrate": "CrSBr", "film": "SrHg", "fit": 1}, "method": "One abrupt interface between two stoichiometric slabs in vacuum, at 0 K, with the film strained to the substrate. Indices are on the axes of each space group's standard setting. Each crystal was relaxed beforehand in r²SCAN+rVV10 in VASP. The learned potential PET-MAD ranked its faces and endings, and with D3 chose the arrangement, and but for magnetic metals and some other magnets set the film's thinning and inner displacements and each slab's far face, which DFT holds as they are. r²SCAN+rVV10 in our DFT code (PAW, 480 eV, dipole correction) relaxed up to 6 Å on each side of the interface, and the same atoms of each slab alone, for up to three pairs of endings. The values are those of the pair with the highest work of separation less the cost of its two cuts, which is the potential's less what the bare slabs gain in DFT. Band edges are those of the unstrained bulk crystals in HSE06, plus any spin–orbit shift from r²SCAN in VASP, lined up by the atoms' potentials in each slab's middle, and followed to the interface along any field there.", "check_against_measurements": {"summary": "The barriers were compared with published measurements on 249 pairs, whatever face was measured and with a pair's two barriers related by its measured gap, and were 0.45 eV off for electrons and 0.53 for holes (root mean square), with the largest misses on wide gaps. Their differences between two substrates under one metal beat predicting none, though for electrons only narrowly without the gaps of over 5 eV, but those between two metals on one substrate didn't: they were 0.44 eV off against 0.38, though 70% of those measured at 0.2 eV or more had the right sign. The works were compared with those of 62 pairs, mostly from liquid drops on ceramics or glass and then raised by 28% (the median by which the solid metals' calculated surface energies exceed their liquids' measured surface tensions), and were 0.76 J/m² too high on average, most of all on nitrides, SiC and diamond, and their differences were worse than predicting none (1.04 against 0.54 J/m²). The dipole is unchecked. Where two metals' barriers were calculated to differ by 0.65 eV or more, the measured difference was typically a third of that, so a ranking of metals is the calculation's, and may not hold in real contacts. The 25 electron barriers that were calculated at 0.6 eV or less, with 1.5 eV or more for holes, were 0.5 eV too low on average. About a fifth of the library was added after this comparison: most of its magnets, ordered alloys and semimetals, every crystal of over 24 atoms, and those with Pr, Nd or a noble gas. Eleven electron barriers with those metals, seven of them Cr's, were then 0.77 eV off, or 0.43 without Cr on BN, which was 2.2 eV too low. Three more were stopped unfinished.", "properties": {"electron barrier": {"bar": "missed, with an error in a change of substrate of 0.63 eV, against a bar of 0.40 and 1.31 for predicting no change", "least_change_taken_as_resolved": "0.65 eV"}, "hole barrier": {"bar": "missed, with an error in a change of substrate of 0.80 eV, against a bar of 0.40 and 1.71 for predicting no change", "least_change_taken_as_resolved": "0.8 eV"}}, "failed": {"a barrier's change between two metals on one substrate": "an error of 0.44 eV, against a bar of 0.40 and 0.38 for predicting no change", "work of separation": "an error in a change of 1.04 J/m², against a bar of 0.45 and 0.54 for predicting no change"}}, "known_limit": "Against measurements of liquid metals on crystals with a gap, this method's works of separation did worse than predicting no change. They are those of ideal, clean faces, and can be many times the measured ones, above all on diamond, SiC and nitrides.", "warnings": ["HSE06 can miss a magnet's gap by over 1 eV. It makes those of iron(III)'s and chromium(III)'s oxides too wide, and those of manganese(II)'s compounds too narrow.", "Nothing tests how far the two crystals would react in time, or whether this interface could be grown. Other faces, endings or oxygen contents can give very different values."], "caution": "Some of these results are doubtful; see the notes after them.", "substrate": {"formula": "CrSBr", "space_group": "Pmmn", "lattice_lengths_A": [3.525, 4.746, 7.974], "face": "(001)", "cells_in_the_ending": 1, "outer_planes_before_relaxing": "Br, Cr at 1.8 Å, S at 2.2 Å", "on_the_relaxed_bare_face": "each element's outermost atom lies at a depth of 0.0 Å for Br, 1.8 Å for Cr and 2.2 Å for S", "hse06_gap_eV": 1.73, "r2scan_rvv10_gap_without_spin_orbit_coupling_eV": 0.89, "spin_orbit_coupling_included": true, "bare_ionisation_energy_eV": 6.88, "bare_electron_affinity_eV": 5.14}, "film": {"formula": "SrHg", "space_group": "Pm-3m", "lattice_lengths_A": [3.949, 3.949, 3.949], "face": "(110)", "cells_in_the_ending": 1, "outer_planes_before_relaxing": "SrHg, SrHg at 2.8 Å", "on_the_relaxed_bare_face": "each element's outermost atom lies at a depth of 0.0 Å for Sr and 0.2 Å for Hg", "note": "The lattice lengths are the unstrained crystal's, and the bare levels the strained film's.", "bare_work_function_eV": 2.95}, "fit": "3 cells of SrHg(110) on 4 of CrSBr(001), with [1-11] along [100], in 66.9 Å² and 102 atoms; the film is strained by +3.1% and −1.9% in the plane and −0.1% along its normal", "values": {"electron_barrier_eV": 0.3, "hole_barrier_eV": 1.43, "work_of_separation_J_per_m2": 0.95, "shortest_distance_across_A": 3.02, "interface_dipole_eV": -2.5}, "standard_errors": {"electron_barrier_eV": 0.2, "hole_barrier_eV": 0.2, "interface_dipole_eV": 0.2}, "definitions": {"electron_barrier_eV": "The substrate's conduction edge less the Fermi level.", "hole_barrier_eV": "The Fermi level less the substrate's valence edge.", "work_of_separation_J_per_m2": "The energy to part the interface into two relaxed slabs, with the film still strained.", "shortest_distance_across_A": "The shortest distance between an atom of the substrate and one of the film.", "interface_dipole_eV": "How far joining raises the film's levels against the substrate's, from where a common vacuum level puts them.", "standard_errors": "Rough allowances for tied endings, a field in a slab, charge in r²SCAN's bands or a semimetal's gap on the k-mesh. They aren't statistical, and leave out the method's own error."}, "search": ["the learned potential PET-MAD, with D3's dispersion, relaxed 32 placings, and has a work of separation of 0.51 J/m² for this one", "CrSBr ends, before relaxing and in one cell of its face, in Br, Cr at 1.8 Å, S at 2.2 Å", "SrHg ends, before relaxing and in one cell of its face, in SrHg, SrHg at 2.8 Å", "the potential has no spin, and was given Al in place of Cr", "in the search, magnetic CrSBr kept its bulk's structure throughout"], "other_endings": [], "bonding": "shortest distance across 3.02 Å (Sr–Br, the film's atom first); contacts within 1.17 times their covalent radii and 0.7 Å of both atoms' shortest: Sr–Br 9.0 per nm² at 3.02–3.41 Å", "magnetism": ["bulk CrSBr is ferromagnetic, with 3.1 µB on Cr and 3.0 µB for each formula unit, which came lowest from 7 collinear starts in VASP's r²SCAN before it was relaxed, though another nearly ties with it; longer and non-collinear orders weren't tried, and the real crystal's may differ", "in our DFT code's spheres, which differ from VASP's, its magnetic atoms nearest the interface have 3.0 µB on Cr, against 2.8 µB on Cr at the bare face; inside the slab they have 2.8 µB on Cr", "CrSBr's spin–orbit shifts are for one arbitrary direction of its spins", "with spins started as in the bulk, the joined cell has 73.7 µB, and its parts 72.0"], "moments_of_the_structures_atoms_bohr_magnetons": [-0.0, 2.78, -0.11, -0.11, 2.78, -0.0, -0.0, 2.78, -0.11, -0.11, 2.79, -0.0, -0.01, 2.92, -0.14, -0.1, 3.0, -0.0, -0.0, 2.78, -0.11, -0.11, 2.78, -0.0, -0.0, 2.78, -0.11, -0.11, 2.79, -0.0, -0.01, 2.91, -0.14, -0.1, 3.0, -0.0, -0.0, 2.78, -0.11, -0.11, 2.78, -0.0, -0.0, 2.78, -0.11, -0.11, 2.79, -0.0, -0.01, 2.9, -0.13, -0.1, 3.0, -0.0, -0.0, 2.78, -0.11, -0.11, 2.78, -0.0, -0.0, 2.78, -0.11, -0.11, 2.79, -0.0, -0.01, 2.9, -0.13, -0.1, 2.99, -0.0, 0.0, 0.0, 0.0, 0.0, 0.0, -0.0, -0.0, 0.0, 0.0, 0.0, 0.0, 0.0, -0.0, 0.0, 0.0, -0.0, 0.0, -0.0, 0.0, 0.0, 0.0, 0.0, 0.0, 0.0, -0.0, 0.0, -0.0, -0.0, 0.0, 0.0], "structure": {"cell_A": [[7.051, 0.0, 0.0], [0.0, 9.492, 0.0], [0.0, 0.0, 50.4]], "symbols": "Br Cr S S Cr Br Br Cr S S Cr Br Br Cr S S Cr Br Br Cr S S Cr Br Br Cr S S Cr Br Br Cr S S Cr Br Br Cr S S Cr Br Br Cr S S Cr Br Br Cr S S Cr Br Br Cr S S Cr Br Br Cr S S Cr Br Br Cr S S Cr Br Sr Hg Sr Hg Sr Hg Sr Hg Sr Hg Sr Hg Sr Hg Sr Hg Sr Hg Sr Hg Sr Hg Sr Hg Sr Hg Sr Hg Sr Hg", "substrate_atoms": 72, "positions_from_the_learned_potential_A": [[0.0, 2.37, 7.42], [1.76, 2.37, 9.19], [1.76, 0.0, 9.6], [0.0, 2.37, 10.81], [0.0, 0.0, 11.21], [1.76, 0.0, 12.99], [0.0, 2.37, 15.39], [1.76, 2.37, 17.17], [1.76, 0.0, 17.57], [0.0, 2.37, 18.78], [0.0, 0.0, 19.18], [1.76, 0.0, 20.96], [0.0, 2.37, 23.36], [1.76, 2.37, 25.14], [1.76, 0.0, 25.55], [0.0, 2.37, 26.75], [0.0, 0.0, 27.16], [1.76, 0.0, 28.94], [0.0, 7.12, 7.42], [1.76, 7.12, 9.19], [1.76, 4.75, 9.6], [0.0, 7.12, 10.81], [0.0, 4.75, 11.21], [1.76, 4.75, 12.99], [0.0, 7.12, 15.39], [1.76, 7.12, 17.17], [1.76, 4.75, 17.57], [0.0, 7.12, 18.78], [0.0, 4.75, 19.18], [1.76, 4.75, 20.96], [0.0, 7.12, 23.36], [1.76, 7.12, 25.14], [1.76, 4.75, 25.55], [0.0, 7.12, 26.75], [0.0, 4.75, 27.16], [1.76, 4.75, 28.94], [3.53, 2.37, 7.42], [5.29, 2.37, 9.19], [5.29, 0.0, 9.6], [3.53, 2.37, 10.81], [3.53, 0.0, 11.21], [5.29, 0.0, 12.99], [3.53, 2.37, 15.39], [5.29, 2.37, 17.17], [5.29, 0.0, 17.57], [3.53, 2.37, 18.78], [3.53, 0.0, 19.18], [5.29, 0.0, 20.96], [3.53, 2.37, 23.36], [5.29, 2.37, 25.14], [5.29, 0.0, 25.55], [3.53, 2.37, 26.75], [3.53, 0.0, 27.16], [5.29, 0.0, 28.94], [3.53, 7.12, 7.42], [5.29, 7.12, 9.19], [5.29, 4.75, 9.6], [3.53, 7.12, 10.81], [3.53, 4.75, 11.21], [5.29, 4.75, 12.99], [3.53, 7.12, 15.39], [5.29, 7.12, 17.17], [5.29, 4.75, 17.57], [3.53, 7.12, 18.78], [3.53, 4.75, 19.18], [5.29, 4.75, 20.96], [3.53, 7.12, 23.36], [5.29, 7.12, 25.14], [5.29, 4.75, 25.55], [3.53, 7.12, 26.75], [3.53, 4.75, 27.16], [5.29, 4.75, 28.94], [0.63, 5.55, 42.98], [4.15, 5.55, 42.83], [2.98, 3.98, 40.14], [1.81, 7.14, 40.23], [0.63, 5.56, 37.39], [4.16, 5.56, 37.39], [2.98, 3.96, 34.66], [1.81, 7.15, 34.53], [0.62, 5.56, 31.78], [4.14, 5.58, 32.13], [2.98, 8.72, 42.98], [6.5, 8.72, 42.83], [5.33, 7.14, 40.14], [4.16, 0.81, 40.23], [2.98, 8.72, 37.39], [6.51, 8.72, 37.39], [5.33, 7.14, 34.7], [4.21, 0.83, 34.44], [3.0, 8.72, 31.76], [6.53, 8.7, 32.13], [5.33, 2.39, 42.98], [1.8, 2.39, 42.83], [0.63, 0.81, 40.14], [6.51, 3.98, 40.23], [5.33, 2.39, 37.39], [1.81, 2.39, 37.39], [0.63, 0.83, 34.66], [6.46, 3.95, 34.45], [5.33, 2.39, 31.57], [1.8, 2.39, 32.03]], "relaxed_positions_A": [[0.0, 2.37, 7.42], [1.76, 2.37, 9.19], [1.76, 0.0, 9.6], [0.0, 2.37, 10.81], [0.0, 0.0, 11.21], [1.76, 0.0, 12.99], [0.0, 2.37, 15.39], [1.76, 2.37, 17.17], [1.76, 0.0, 17.57], [0.0, 2.37, 18.78], [0.0, 0.0, 19.18], [1.76, 0.0, 20.96], [0.0, 2.37, 23.36], [1.76, 2.37, 25.14], [1.75, -0.0, 25.53], [-0.0, 2.37, 26.79], [-0.02, -0.0, 27.1], [1.71, 0.05, 29.03], [0.0, 7.12, 7.42], [1.76, 7.12, 9.19], [1.76, 4.75, 9.6], [0.0, 7.12, 10.81], [0.0, 4.75, 11.21], [1.76, 4.75, 12.99], [0.0, 7.12, 15.39], [1.76, 7.12, 17.17], [1.76, 4.75, 17.57], [0.0, 7.12, 18.78], [0.0, 4.75, 19.18], [1.76, 4.75, 20.96], [0.0, 7.12, 23.36], [1.76, 7.12, 25.14], [1.77, 4.75, 25.53], [-0.0, 7.12, 26.8], [0.02, 4.74, 27.12], [1.82, 4.68, 29.03], [3.53, 2.37, 7.42], [5.29, 2.37, 9.19], [5.29, 0.0, 9.6], [3.53, 2.37, 10.81], [3.53, 0.0, 11.21], [5.29, 0.0, 12.99], [3.53, 2.37, 15.39], [5.29, 2.37, 17.17], [5.29, 0.0, 17.57], [3.53, 2.37, 18.78], [3.53, 0.0, 19.18], [5.29, 0.0, 20.96], [3.53, 2.37, 23.36], [5.29, 2.37, 25.14], [5.27, -0.0, 25.55], [3.53, 2.38, 26.79], [3.51, 0.01, 27.12], [5.21, 0.07, 29.18], [3.53, 7.12, 7.42], [5.29, 7.12, 9.19], [5.29, 4.75, 9.6], [3.53, 7.12, 10.81], [3.53, 4.75, 11.21], [5.29, 4.75, 12.99], [3.53, 7.12, 15.39], [5.29, 7.12, 17.17], [5.29, 4.75, 17.57], [3.53, 7.12, 18.78], [3.53, 4.75, 19.18], [5.29, 4.75, 20.96], [3.53, 7.12, 23.36], [5.29, 7.12, 25.15], [5.3, 4.75, 25.54], [3.53, 7.12, 26.8], [3.55, 4.75, 27.1], [5.38, 4.69, 29.17], [0.63, 5.56, 42.87], [4.16, 5.55, 42.72], [2.99, 3.98, 40.03], [1.81, 7.14, 40.12], [0.63, 5.56, 37.28], [4.16, 5.56, 37.28], [2.98, 3.96, 34.6], [1.81, 7.14, 34.49], [0.54, 5.58, 31.61], [4.11, 5.56, 32.14], [2.98, 8.72, 42.87], [6.51, 8.72, 42.72], [5.34, 7.14, 40.03], [4.16, 0.81, 40.12], [2.98, 8.72, 37.28], [6.51, 8.72, 37.28], [5.33, 7.14, 34.63], [4.21, 0.83, 34.41], [3.07, 8.7, 31.6], [6.56, 8.72, 32.14], [5.33, 2.39, 42.87], [1.81, 2.39, 42.72], [0.64, 0.81, 40.03], [6.51, 3.98, 40.12], [5.33, 2.4, 37.28], [1.81, 2.4, 37.28], [0.64, 0.84, 34.6], [6.46, 3.96, 34.41], [5.33, 2.39, 31.39], [1.81, 2.39, 32.04]], "largest_force_eV_per_A": 0.073}, "notes_on_the_results": {"warnings": ["The Fermi level has reached r²SCAN's own conduction band, whose carriers hold it back, so the barriers are less sure. The edges are read just behind the relaxed atoms.", "Real CrSBr is an antiferromagnet, whose ferromagnetic layers alternate in direction."]}, "run_times": ["structure search with the learned potential PET-MAD and D3 (102 atoms): 59 s on 16 vCPUs (AMD EPYC).", "r²SCAN+rVV10 potentials and edges of a bulk crystal in our DFT code (6 atoms): 9 s on 16 vCPUs (AMD EPYC).", "HSE06 band edges of a bulk crystal in our DFT code (6 atoms): 20 s on 16 vCPUs (Intel Xeon).", "r²SCAN+rVV10 relaxation of a slab in our DFT code, 3 runs (30 to 102 atoms): 17 to 1,051 s each on 16 vCPUs (AMD EPYC, Intel Xeon).", "r²SCAN+rVV10 single point of a slab in our DFT code (102 atoms): 383 s on 60 vCPUs (AMD EPYC).", "r²SCAN+rVV10 single point of a slab in our DFT code, 2 runs (30 to 72 atoms): 33 to 97 s each on 16 vCPUs (AMD EPYC, Intel Xeon)."]}